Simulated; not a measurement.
{"series": "Pairs of Al on a site of Si with a defect between the sites in β-Si3N4, at the charge 0", "what_changes": "the partner", "about": "These values are gathered from the members' own records, and the series may have further members that aren't given here. A pair of members is compared in the methods that have both. The methods disagree on it if two put it in opposite orders, each by more than any stated margin, and it's otherwise too close to tell if one is within that margin. Signs are counted likewise. A percentage is null where the mean size is within the margin. Agreement between methods doesn't show that they're right.", "quantities": [{"quantity": "the relaxation volume, in Å³", "methods_and_checks": ["Plane-wave PAW DFT, from supercells' stresses, with each method on its own lattice. Against measurements, and as a share of their mean size, HSE06 missed the volumes of 12 dopants in Si, Ge, GaAs and diamond by 20% on average, the pressure shifts of 16 levels in Si, Ge, GaAs and InP by 19%, and the traceless dipoles of 6 defects in Si and diamond by 26%, with every clear sign right. Most of those levels' shifts are largely the band's own. No other host was checked, and so no oxide or nitride."], "members": [{"member": "an interstitial H", "HSE06": 6.1, "DD-r²SCAN": 6.0, "r²SCAN": 6.1}, {"member": "an interstitial O", "HSE06": 6.9, "DD-r²SCAN": 6.7, "r²SCAN": 7.0}], "agreement": {"margin": 0.7, "all methods": {"on_each_member's_sign": {"agree": 2, "disagree": 0}, "on_each_pair's_order": {"agree": 0, "disagree": 0, "too_close_to_tell": 1}}, "DD-r²SCAN against HSE06": {"on_each_member's_sign": {"agree": 2, "disagree": 0}, "on_each_pair's_order": {"agree": 0, "disagree": 0, "too_close_to_tell": 1}, "mean_difference": -0.15, "mean_absolute_difference_as_percent_of_the_mean_size": 2.3, "mean_absolute_difference_in_changes_between_members_as_percent_of_their_mean_size": 12.5}, "r²SCAN against HSE06": {"on_each_member's_sign": {"agree": 2, "disagree": 0}, "on_each_pair's_order": {"agree": 1, "disagree": 0}, "mean_difference": 0.05, "mean_absolute_difference_as_percent_of_the_mean_size": 0.8, "mean_absolute_difference_in_changes_between_members_as_percent_of_their_mean_size": 12.5}}}]}